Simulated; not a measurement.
{"property": "structure and energy of a dislocation's core", "host": "AlSb", "host_structure": "zinc-blende", "dislocation": "Lomer edge dislocation", "burgers_vector": "1/2⟨110⟩, 4.37 Å long", "line": "⟨110⟩", "glide_plane": "{001}", "form": "a bonding that a classical potential proposed, split or spread over 7 Å", "series": "The Lomer edge dislocation by host and by form, and the dislocations of AlSb.", "cell": "A periodic cell of 280 atoms, 8.7 Å long along the line, has two straight dislocations of opposite sign. Each lies 16 Å from the nearest other, and the cell was strained to cancel its mean stress, except along the line. The two cores are chemically unlike, and can carry opposite charges, which shifts each one's electrostatic potential.", "method": "Plane-wave PAW DFT, at 0 K, with no vibrations or spin–orbit coupling. Every run has a cutoff of 330 eV (the middle of its fade, and below the program's default for many elements), with the DFT code's larger frozen core for Sb, and Gaussian smearing of 0.01 eV. r²SCAN relaxed the structures, at its own lattice. The values in HSE06 and a dielectric-dependent r²SCAN hybrid (9.7% exact exchange, which is 1/ε∞ in r²SCAN) are single points on those. Each supercell's energy follows the DFT code's search for lower electronic states, magnetic ones included. Forces are under 0.005 eV/Å on a 1×1×2 k-mesh that is shifted by a quarter step. The final energies and bands are on Γ-centred meshes, of 1×1×6 in r²SCAN, and 1×1×4 in HSE06 and the dielectric-dependent r²SCAN hybrid.", "search": "Classical potentials, fitted to other crystals of this sort or to this one, relaxed 2848 starts from elasticity, some after heating. DFT relaxed 3 of their low or well-known forms. The learned potential PET-MAD then relaxed 320 random leaps from the lowest, and DFT relaxed none of its other forms. Only neutral, stoichiometric cells of this period were tried.", "definition": "Energies are for each Å of one dislocation, as the mean of the two. The excess is over the same atoms in the perfect crystal, and depends on this cell. The core's energy is that less the array's anisotropic elastic energy, such that a lone dipole of width d along x has 2 E_core + 2 K ln(d/b). So it depends on the choice of b as the core's radius. The excess volume is the cell's over the crystal's for the same atoms, at the crystal's length along the line. Forms are compared by the core's energy, with r²SCAN's elastic energies in every method.", "known_errors": "This kind of calculation missed its check against measurements. Only 4 of 11 HSE06 level depths were within a factor of 1.5 (median error 61%), and those of partials in CdTe, ZnSe and GaN, which charge each other in these cells, were 680–850% too deep. r²SCAN matched 9 of 11 imaged forms, no better than guessing, missing AlN's edge and GaN's mixed core. Two spacings in CdTe were 1% and 11% too wide. Energies and bond lengths are unchecked. For the lowest forms of 12 partials and Lomer dislocations, a cell with 1.8 times the atoms changed the core's energy by 0.005 eV/Å (2%) on average, and the array's HSE06 gap by 0.05 eV (5%). Split and metallic cores can change several times as much. In 19 random cases, twice as many leaps from another seed found a lower form twice, by up to 0.015 eV/Å (4%), and once missed the first search's, by 0.07 eV/Å (12%). In 58 tests of r²SCAN, PBEsol and RPBE on small cells, these settings gave forces within 0.5% of those at 600 eV with the default cores.", "doubts": ["Some of these results are doubtful; see the notes after them."], "excess_energy_eV_per_ang": {"r²SCAN": 1.035, "HSE06": 1.023, "dielectric-dependent r²SCAN hybrid": 1.068}, "in_r²SCAN": {"core_energy_eV_per_ang": 0.413, "elastic_energy_eV_per_ang": 0.623, "prefactor_K_eV_per_ang": 0.443, "excess_volume_ang3_per_ang": 3.4, "crystal": {"lattice_ang": {"a": 6.18}, "stiffness_GPa": {"C11": 86, "C12": 40, "C44": 41}}}, "forms": {"energy_over_r²SCAN's_lowest_form_eV_per_ang": {"5/7 ring (rings as seen along the line)": {"r²SCAN": 0.0, "HSE06": 0.0, "dielectric-dependent r²SCAN hybrid": 0.0}, "another bonding, which relaxed from the start '6/8 ring' (rings as seen along the line)": {"r²SCAN": 0.217, "HSE06": 0.226, "dielectric-dependent r²SCAN hybrid": 0.233}}, "caution": "Some of these results are doubtful; see the notes after them.", "notes_on_the_results": {"caution": ["The forms' two cores ended from 22 to 27 Å apart along x. The elastic term makes up for that only roughly: one 60° core of Si differed by 0.06 eV/Å (18%) between 17 and 21 Å."]}}, "Kohn_Sham_levels": {"about": "In eV above the perfect crystal's valence edge, as the potential at the atoms farthest from the cores places it, and at the mesh's k-points. Each lowest_empty_level includes any fall that r²SCAN finds on a mesh with 3×3 points across the line, which catches valleys away from Γ. They include the shifts from the array's strain. Where has_gap is false, bands overlap or are partly filled. bands has up to four filled and four empty ones that reach into the gap (in a magnetic cell each is one spin's), each as its lowest and highest level, its filling, and at its end nearest mid-gap its shares within 2.3 bonds of the first core and the second core (where an even spread gives 0.11).", "r²SCAN": {"crystal's_gap": 1.52, "highest_filled_level": 0.42, "lowest_empty_level": 0.72, "has_gap": true}, "HSE06": {"crystal's_gap": 1.79, "highest_filled_level": 0.43, "lowest_empty_level": 1.0, "has_gap": true, "bands": [[-0.04, 1.0, 0.0, 0.62], [0.02, 1.0, 0.02, 0.3], [0.08, 0.33, 1.0, 0.03, 0.44], [0.39, 0.43, 1.0, 0.01, 0.72], [1.02, 1.09, 0.0, 0.66, 0.01], [1.06, 1.22, 0.0, 0.77, 0.0], [1.18, 1.33, 0.0, 0.72, 0.01], [1.36, 1.83, 0.0, 0.42, 0.03]]}, "dielectric-dependent r²SCAN hybrid": {"crystal's_gap": 1.92, "highest_filled_level": 0.44, "lowest_empty_level": 1.06, "has_gap": true}}, "structure_in_r²SCAN": {"about": "z is along the line, and y normal to {001}. The atoms nearest to a core are given as element, x, y and z in Å from its middle, and Löwdin charge in e (less the cell's mean). Atoms count as bonded within 1.2 times the crystal's bond, and like ones that share no unlike neighbour within 1.22 times their covalent radii's sum and 1.4 bonds (1.5 if both lack a neighbour).", "cell_ang": [[22.3, -21.96, -2.15], [21.04, 21.96, 2.17], [0.0, 0.0, 8.74]], "first core": {"period_ang": 8.74, "in_8.74_ang_of_line": {"rings_of_3_4_5_or_7_atoms": {"5": 6, "7": 6}, "atoms_without_their_four_usual_neighbours": {"Al bonded to 1 Al and 3 Sb": 2, "Al bonded to 2 Al and 1 Sb": 2, "Sb bonded to 3 Al and 1 Sb": 4}}, "shortest_and_longest_bonds_ang": {"Al–Sb": [2.57, 2.89], "Al–Al": [2.52, 2.59], "Sb–Sb": [2.93, 2.96]}, "least_and_greatest_bond_angle_deg": [88, 140], "least_and_greatest_Voronoi_volume_percent_over_the_crystal's": [-9.0, 19.4], "atoms": ["Al 0.61 -0.04 5.27 0.05", "Al 0.62 -0.03 7.85 0.05", "Sb -1.81 0.48 8.74 -0.06", "Sb -1.82 0.47 4.39 -0.06", "Al -2.07 1.90 2.19 0.07", "Al 2.37 -1.57 4.33 -0.04", "Al 2.37 -1.57 0.05 -0.04", "Al -2.26 1.90 6.56 0.08", "Sb -0.12 3.54 6.56 0.00", "Sb -0.09 3.63 2.19 0.02", "Al -3.41 -1.61 0.00 0.07", "Sb 2.05 -3.17 2.19 -0.05", "Sb 2.08 -3.16 6.56 -0.04", "Al -3.43 -1.61 4.38 0.08", "Sb -2.82 -3.12 6.56 -0.08", "Sb -2.83 -3.11 2.19 -0.07", "Sb 2.83 3.40 2.19 0.01", "Sb 2.84 3.40 6.56 0.01", "Al -0.33 -4.58 6.56 0.08", "Al -0.36 -4.57 2.19 0.09", "Sb 4.65 -0.09 4.37 -0.04", "Sb 4.66 -0.09 0.01 -0.04", "Al 4.76 1.45 6.56 0.07", "Al 4.77 1.46 2.19 0.08"]}, "second core": {"period_ang": 8.74, "in_8.74_ang_of_line": {"rings_of_3_4_5_or_7_atoms": {"5": 6, "7": 6}, "atoms_without_their_four_usual_neighbours": {"Al bonded to 1 Al and 3 Sb": 4, "Sb bonded to 1 Al and 2 Sb": 2, "Sb bonded to 3 Al and 1 Sb": 2}}, "shortest_and_longest_bonds_ang": {"Al–Sb": [2.58, 2.87], "Al–Al": [2.62, 2.64], "Sb–Sb": [2.82, 2.87]}, "least_and_greatest_bond_angle_deg": [76, 144], "least_and_greatest_Voronoi_volume_percent_over_the_crystal's": [-9.9, 18.7], "atoms": ["Sb -0.83 -0.23 7.34 0.05", "Sb 0.04 1.16 0.95 -0.01", "Al 1.77 -0.13 6.64 0.02", "Al 1.96 -0.19 2.17 0.02", "Sb 2.15 -1.53 4.42 -0.04", "Sb 2.36 -1.65 0.01 -0.04", "Sb -2.31 2.10 6.54 -0.02", "Sb -2.35 2.06 2.12 0.00", "Al 0.06 -3.14 4.42 -0.02", "Al 0.14 -3.16 0.08 -0.04", "Al -2.48 -2.94 0.04 -0.01", "Al -2.55 -2.95 4.41 -0.04", "Sb 3.42 1.93 6.61 -0.06", "Al -1.85 3.56 4.32 0.06", "Sb 3.57 1.92 2.23 -0.08", "Al -2.01 3.67 8.72 0.05", "Al 2.90 3.44 0.06 0.07", "Al -4.53 0.38 2.19 0.06", "Al -4.53 0.47 6.57 0.05", "Al 3.01 3.44 4.40 0.07", "Sb 0.78 -4.53 6.60 -0.07", "Sb 0.79 -4.55 2.26 -0.07", "Sb -4.55 -1.16 8.74 -0.04", "Sb -4.57 -1.14 4.41 -0.04", "Sb 0.56 4.93 4.35 -0.07", "Sb 0.48 4.97 8.73 -0.05"]}}, "notes_on_the_results": {"doubts": ["A core is split or spread over 7 Å, so its parts lie nearer to the other dislocation than its middle does, and its energy depends on this cell more than a compact one's.", "So whatever happens over about 5 Å from a core may owe more to the cell than to a lone dislocation."]}, "run_times": ["r²SCAN relaxations of a clean dipole's atoms and cell, in the DFT code (280 atoms): 743 s on 16 vCPUs (AMD EPYC).", "r²SCAN band edges of a clean dipole, in the DFT code, 2 runs (280 atoms): 46 to 63 s each on 16 vCPUs (AMD EPYC).", "r²SCAN band edges of a clean dipole, in the DFT code (280 atoms): 27 s on one H200.", "r²SCAN single point of a clean dipole, with a search for lower electronic states, in the DFT code (280 atoms): 23 s on one H100.", "HSE06 single point of a clean dipole, with a search for lower electronic states, in the DFT code (280 atoms): 33 s on one H100.", "dielectric-dependent r²SCAN hybrid single point of a clean dipole, with a search for lower electronic states, in the DFT code (280 atoms): 47 s on one H200.", "a search for other forms of the cores, with the learned potential PET-MAD, 2 runs (280 atoms): 517 to 531 s each on 16 vCPUs (AMD EPYC).", "r²SCAN single point of the perfect supercell, with a search for lower electronic states, in the DFT code (280 atoms): 20 s on one H200.", "HSE06 single point of the perfect supercell, with a search for lower electronic states, in the DFT code (280 atoms): 27 s on one H200.", "dielectric-dependent r²SCAN hybrid single point of the perfect supercell, with a search for lower electronic states, in the DFT code (280 atoms): 38 s on one H200."]}